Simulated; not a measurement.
{"formula": "Ra4NpN5", "space_group": "I4", "property": "effective masses", "method": {"name": "r²SCAN without spin–orbit coupling or phonons, as the bare bands' conductivity masses, averaged over each edge's carriers at 300 K", "program": "The DFT code and BoltzTraP2 26.3.1"}, "notes": ["A carrier's mass is the harmonic mean over directions.", "The distance to the next band is the least at one k-point, among the states within 0.1 eV of the edge.", "In reality an actinide's 5f bands are much changed by spin–orbit coupling and by correlation, which are left out, so the figures for any edge that is made of them are only a rough guide.", "Coordinates of k are in the reciprocal axes of the conventional cell.", "The remaining notes are on the crystal's structure and ground state.", "Nearly all the compounds of Ra from which the hull is built are copies of like elements' compounds, so a missing competing phase is likelier than usual.", "With spin–orbit coupling a gap in r²SCAN is usually too narrow, so it needn't be nearer the real one than the gap without."], "caution": "Some of these results are doubtful; see the notes after them.", "structure": {"cell": {"a": 8.754, "c": 5.716}, "sites": [["Ra", "8c", 0.1011, 0.2963, 0], ["Np", "2a", 0, 0, 0.4844], ["N", "2a", 0, 0, 0.1025], ["N", "8c", 0.0813, 0.2211, 0.5038]], "relaxed_in": "r²SCAN", "starting_structure": "a guess, made by putting other elements into another crystal's structure, with its cell estimated from like compounds, by learned potentials and a fit to DFT's volumes"}, "values": {"electron_mass_mₑ": 4.9, "electron_masses_by_direction_mₑ": {"in the ab plane": 4.1, "along c": 8.1}, "electron_density_of_states_mass_mₑ": 5.1, "effective_density_of_conduction_states_at_300_K_per_cm3": 2.9e+20, "conduction_bottom_at": "near k = (1, 0, 0.18)", "distance_to_the_next_conduction_band_eV": 0.46, "hole_mass_mₑ": 1.0, "hole_masses_by_direction_mₑ": {"in the ab plane": 0.84, "along c": 2.0}, "hole_density_of_states_mass_mₑ": 3.5, "effective_density_of_valence_states_at_300_K_per_cm3": 1.6e+20, "valence_top_at": "zone-boundary point k = (0.5, 0.5, 0)", "distance_to_the_next_valence_band_eV": 0.34}, "ground_state": {"method": "r²SCAN", "program": "dft", "energy_above_hull_meV_per_atom": 36, "magnetic_order": "none"}, "notes_on_the_results": {"notes": ["HSE06 puts the valence top near k = (0.42, 0.29, 0), so the holes' masses may differ from these.", "The gap of these bands, 0.58 eV, is well under HSE06's with spin–orbit coupling, 1.39, so their edges may be other states than the real ones, or have other shapes.", "The remaining notes are on the crystal's structure and ground state.", "At its size, the gap in r²SCAN is typically 20 to 40% too narrow, by our tests, and can be under half the real one."], "on_the_method": {"known_error": "We have no test on bands as narrow as its electrons', whose masses depend strongly on the functional, and whose real carriers often hop as small polarons."}}, "run_times": {"this_property": ["r²SCAN single point with band energies, 3 runs (10 atoms, 96 k-points): from 23 s (bands at 2 k-points) to 59 s (bands at 36 k-points) on 4 vCPUs (Intel Xeon), summing to 2.1 min.", "r²SCAN single point with band energies, 4 runs (10 atoms, 96 k-points): from 28 s to 60 s (both of those: bands at 320 k-points) on 16 vCPUs, summing to 3.0 min.", "BoltzTraP2, band interpolation and Boltzmann transport (10 atoms, 4 bands, 552 irreducible k-points): 19 s on 4 vCPUs (Intel Xeon).", "Together these used 57 vCPU-minutes."]}}